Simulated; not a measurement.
{"reaction": "ZrClI3 + HI → ZrI4 + HCl", "what": "Protolysis in the gas: the I of HI takes the place of Cl on Zr, and that leaves with its H.", "about": "One reaction of two uncharged molecules in the gas. The first is a precursor for atomic layer or chemical vapour deposition, a fragment of one or the product of its earlier exchanges, and the other a co-reactant, etchant, by-product or radical that it may meet. Such reactions run where doses overlap, and are only analogues of those on a surface. The reaction was listed by rule, so the same pair may react faster in another way, and its molecules may never have been made. Each is taken as a monomer, though some, such as BH3 and many of Al's, dimerise. Formulas show which atoms are joined, and no multiple bonds.", "method": {"program": "PySCF 2.15.1, in Gaussian basis sets with density fitting. Elements beyond Kr have scalar-relativistic core potentials, and lighter ones no relativity.", "search": "The learned potential OrbMol-v2 searched each molecule's shapes, conformers and spins. It sought the path from random guesses with the bonds half made, and by drawing the free molecules together, and followed each saddle down on both sides. Isomers of one complex are taken to interconvert freely.", "structures": "The lowest few forms of each molecule and the lowest path's saddles were relaxed in ωB97X-D3(BJ), in def2-TZVP with def2-SVP on C and H. So were that path's intermediates, and the reactants' complex and the deepest one where the potential binds them by over 34 kJ/mol, in one whole spin. That functional also gave the harmonic vibrations (by finite differences), the dipoles, the Mayer bond orders and the Hirshfeld charges, whose free atoms are spherical, spin-restricted Hartree–Fock ones.", "energies": "Single points on those structures in def2-TZVPD, with no counterpoise correction. ωB97M-V is the main method, and each molecule has the spin that is lowest in it. Open shells are unrestricted, and so is a singlet saddle, pair's complex or molecule with a partly filled d shell, where ωB97X-D3(BJ) finds that lower. Those states were tested for stability only in that functional, from which the others start. The d⁰ molecules of Cr, Ru and Os were tested too, unless a doubt says otherwise, but are taken as open shells only where all four functionals prefer that by 8 kJ/mol or more, since exact exchange favours it. Other singlet molecules are restricted and untested. r²SCAN has no exact exchange, and usually puts barriers too low. Spin–orbit coupling is left out, but for the levels of free O, OH and halogen atoms, which are from separate first-order PBE0 runs in our DFT code.", "CCSD(T)": "On restricted Hartree–Fock orbitals with a frozen core, in def2-TZVPP, plus MP2's change on going to def2-QZVPP. It isn't extrapolated to a complete basis. Transition metals' outer s and p shells, and the d shells of Ga to Br and In to I, are correlated in these valence bases with no counterpoise correction, which overbinds their saddles and complexes (by up to 26 kJ/mol, or 39%, in a few tests in MP2).", "thermal_terms": "Ideal gases at 1 bar, of rigid rotors with unscaled harmonic vibrations, each in one conformer. The entropy of modes under about 100 cm⁻¹ is damped by Grimme's formula. All the methods share these terms.", "rates": "Transition-state theory from the free reactants over each saddle, with Eckart's tunnelling. That is in series with their meeting, as hard spheres 5 Å across, and with the products' parting, by detailed balance with such a meeting (or for a single product, with its falling apart at kT/h). They're forward rates, in the limit of high pressure, with any complex in a steady state. An error of 10 kJ/mol changes one eightfold at 300 °C. The shared entropies' error can be tenfold too, and isn't in the spread."}, "known_errors": ["Against measurements on small molecules, ωB97M-V missed three of our five marks. Its reaction enthalpies are off by 7 kJ/mol on average (8%) in 27 cases with no transition metal, which passed, and by 20 (24%) in 14 with one, which missed. Its 16 rates of abstraction are off threefold on average, which passed. Its 12 other rates are off twentyfold, and their changes between like cases by 106%, which missed. The worst are its only two of transition metals: Ti(NMe2)4 with NH3 is ten million times too slow, for no known reason, and Fe(CO)4 with H2, which changes spin, 20,000 times too fast. Its 20 activation energies are off by 7 kJ/mol (42%), which missed. In that order CCSD(T), which lacks that Ti case, is off by 6%, 16%, elevenfold, eightfold and 21%. Four more cases have no calculated rate. Nearly all the rates are of silanes and germanes, and none is of Mo, W, Ru, Rh or Ir, nor of an exchange between centres, a silylation, an addition to an oxo or a transfer of O.", "In 47 random cases with a rate, most of them small, a separate search from other random starts gave one over ten times higher in 1 (2%), by 300,000 times, and over ten times lower in 2.", "DFT refines only the potential's lowest saddle for a stage, unless that fails. "], "molecules": {"ZrClI3": {"spin": "singlet", "reacting_bonds": ["Zr–Cl 2.31 Å, order 1.15"], "charges_e": ["Zr +0.41"], "dipole_D": 0.46, "symmetry_number": 3}, "HI": {"spin": "singlet", "reacting_bonds": ["H–I 1.61 Å, order 0.99"], "dipole_D": 0.51, "symmetry_number": 1}, "ZrI4": {"spin": "singlet", "reacting_bonds": ["Zr–I 2.64 Å, order 1.24"], "charges_e": ["Zr +0.34"], "dipole_D": 0.0, "symmetry_number": 12}, "HCl": {"spin": "singlet", "reacting_bonds": ["H–Cl 1.28 Å, order 0.99"], "dipole_D": 1.26, "symmetry_number": 1}}, "reaction_enthalpy_at_298_K_kJ_mol": {"ωB97M-V": 15.7, "PW6B95-D3(BJ)": 8.9, "PBE0-D3(BJ)": 8.8, "r²SCAN-D4": 14.3, "CCSD(T)": 5.6, "range": "10.1 kJ/mol, 95% of their mean size", "signs": "agree"}, "of_which_zero_point_kJ_mol": 2.2, "reaction_entropy_at_298_K_J_mol_K": -18.6, "ωB97M-V_reaction_free_energy_at_1_bar_kJ_mol": {"100 °C": 22.8, "200 °C": 25.0, "300 °C": 27.2, "400 °C": 29.4}, "paths": [{"whole_spin": "singlet", "tries": 192, "path": "The lowest found. A lower one may exist.", "stages": [{"saddle_between": "the reactants' complex and the products' complex, by descents in DFT", "imaginary_mode_cm-1": "488i", "enthalpy_over_the_free_reactants_at_298_K_kJ_mol": {"ωB97M-V": 42.7, "PW6B95-D3(BJ)": 28.6, "PBE0-D3(BJ)": 20.6, "r²SCAN-D4": 24.7, "CCSD(T)": 32.2, "range": "22.1 kJ/mol, 74% of their mean size", "signs": "agree"}, "of_which_zero_point_kJ_mol": -3.2, "entropy_at_298_K_J_mol_K": -146.8, "parting": ["Zr–Cl 2.53 Å, order 0.68", "H–I 1.83 Å, order 0.53"], "forming": ["Zr–I 2.94 Å, order 0.62", "H–Cl 1.61 Å, order 0.38"], "charge_on_the_first_reactants_atoms_e": -0.06, "structure_Å": "Zr 0.00 0.00 0.00; Cl -0.41 2.42 -0.63; I -1.81 -1.90 -0.28; I 1.26 -0.24 -2.33; I 1.91 -0.82 1.63; I -1.49 1.17 2.25; H -1.08 2.23 0.82"}]}], "rates": {"°C": [100, 200, 300, 400], "log10_rate_constant_cm3_per_molecule_and_s": {"ωB97M-V": [-20.0, -18.6, -17.7, -17.0], "PW6B95-D3(BJ)": [-18.1, -17.1, -16.4, -15.9], "PBE0-D3(BJ)": [-16.9, -16.2, -15.7, -15.3], "r²SCAN-D4": [-17.5, -16.6, -16.0, -15.6], "CCSD(T)": [-18.6, -17.5, -16.7, -16.2], "range": [3.1, 2.4, 2.0, 1.7]}, "ωB97M-V_log10_chance_per_collision": [-10.4, -9.0, -8.1, -7.5], "ωB97M-V_limited_at_300_°C_by": "a saddle", "ωB97M-V_tunnelling_factor_at_the_highest_saddle": [1.2, 1.1, 1.1, 1.1]}, "run_times": ["search over shapes, conformers and spins, with the learned potential OrbMol-v2, 4 runs (2 to 5 atoms): 7 to 17 s each on 4 vCPUs (AMD EPYC, Intel Xeon).", "ωB97X-D3(BJ) relaxations and vibrations, and single points in four functionals, in PySCF, 2 runs (5 atoms): 329 to 331 s each on 8 vCPUs (AMD EPYC, Intel Xeon).", "ωB97X-D3(BJ) relaxations and vibrations, and single points in four functionals, in PySCF, 2 runs (2 atoms): 8 to 11 s each on 4 vCPUs (AMD EPYC).", "search for a reaction's path, with the learned potential OrbMol-v2, 2 runs (7 atoms): 119 to 217 s each on 16 vCPUs (AMD EPYC).", "ωB97X-D3(BJ) saddle search and vibrations, and single points in four functionals, in PySCF (7 atoms): 3,613 s on 8 vCPUs (AMD EPYC).", "CCSD(T) in a triple-zeta basis, and MP2 in that and a quadruple-zeta one, in PySCF (7 atoms): 3,320 s on 32 vCPUs (Intel Xeon).", "CCSD(T) in a triple-zeta basis, and MP2 in that and a quadruple-zeta one, in PySCF, 2 runs (5 atoms): 1,212 to 1,582 s each on 16 vCPUs (AMD EPYC).", "CCSD(T) in a triple-zeta basis, and MP2 in that and a quadruple-zeta one, in PySCF, 2 runs (2 atoms): 4 to 5 s each on 4 vCPUs (AMD EPYC)."]}